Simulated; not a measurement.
{"material": "P-3m1 BaMg₂Sb₂(10-11) on Cmce BaSiN₂(010)", "family": "junctions of semiconductors and insulators", "design": {"substrate": "BaSiN2", "film": "BaMg2Sb2", "fit": 1}, "method": "One abrupt interface between two stoichiometric slabs in vacuum, at 0 K, with the film strained to the substrate. Indices are on the axes of each space group's standard setting. Each crystal was relaxed beforehand in r²SCAN+rVV10 in VASP. The learned potential PET-MAD ranked its faces and endings, and with D3 chose the arrangement, and but for magnetic metals and some other magnets set the film's thinning and inner displacements and each slab's far face, which DFT holds as they are. r²SCAN+rVV10 in our DFT code (PAW, 480 eV, dipole correction) relaxed up to 6 Å on each side of the interface, and the same atoms of each slab alone, for up to three pairs of endings. The values are those of the pair with the highest work of separation less the cost of its two cuts, which is the potential's less what the bare slabs gain in DFT. Band edges are those of the unstrained bulk crystals in HSE06, plus any spin–orbit shift from r²SCAN in VASP, lined up by the atoms' potentials in each slab's middle, and followed to the interface along any field there.", "check_against_measurements": {"summary": "The valence offsets were compared with published measurements on 103 pairs, whatever face was measured, and the conduction offsets on 40, many of them derived from measured gaps. They were 0.91 and 0.93 eV off (root mean square). Half of the valence offsets were within 0.38 eV, but 19 missed by over 1 eV, and the worst by 3.9 eV. Sorted afterwards, those with a face that is said to be made neutral by a partly filled plane, or with a warning of a field, did no better than predicting no change, and those with a gap of over 6 eV were about 1.2 eV off. The work and the dipole are unchecked. About a fifth of the library was added after this comparison: most of its magnets, ordered alloys and semimetals, every crystal of over 24 atoms, and those with Pr, Nd or a noble gas.", "properties": {"valence offset": {"bar": "missed, with a mean error in a change of 0.92 eV, against a bar of 0.35 and 1.76 for predicting no change", "least_change_taken_as_resolved": "0.95 eV"}, "conduction offset": {"bar": "missed, with a mean error in a change of 0.70 eV, against a bar of 0.35 and 1.42 for predicting no change", "least_change_taken_as_resolved": "0.95 eV"}}}, "known_limit": "Our DFT code often warns that a k-mesh, which is shifted off Γ, lacks the crystal's symmetry. For 107 bulk crystals with that warning, the HSE06 gaps were within 0.1 eV of VASP's. Its effect on the slabs is untested.", "warnings": ["Nothing tests how far the two crystals would react in time, or whether this interface could be grown. Other faces, endings or oxygen contents can give very different values."], "caution": "Some of these results are doubtful; see the notes after them.", "substrate": {"formula": "BaSiN2", "space_group": "Cmce", "lattice_lengths_A": [5.599, 11.371, 7.574], "face": "(010)", "cells_in_the_ending": 1, "outer_planes_before_relaxing": "Ba₂, N₄ at 0.7 Å, Si₂ at 1.3 Å, Si₂ at 2.4 Å", "on_the_relaxed_bare_face": "each element's outermost atom lies at a depth of 0.0 Å for Ba, 0.6 Å for N and 1.2 Å for Si", "hse06_gap_eV": 4.14, "r2scan_rvv10_gap_without_spin_orbit_coupling_eV": 3.4, "spin_orbit_coupling_included": true, "bare_ionisation_energy_eV": 2.33, "bare_electron_affinity_eV": -1.81}, "film": {"formula": "BaMg2Sb2", "space_group": "P-3m1", "lattice_lengths_A": [4.776, 4.776, 8.149], "face": "(10-11)", "cells_in_the_ending": 1, "outer_planes_before_relaxing": "Mg, BaSb at 1.0 Å, Sb at 1.3 Å, Mg at 2.1 Å", "on_the_relaxed_bare_face": "each element's outermost atom lies at a depth of 0.0 Å for Mg, 0.4 Å for Sb and 0.6 Å for Ba", "note": "The lattice lengths are the unstrained crystal's, and the bare levels the strained film's.", "hse06_gap_eV": 1.17, "r2scan_rvv10_gap_without_spin_orbit_coupling_eV": 1.16, "spin_orbit_coupling_included": true, "bare_ionisation_energy_eV": 3.74, "bare_electron_affinity_eV": 2.58}, "fit": "2 cells of BaMg₂Sb₂(10-11) on 2 of BaSiN₂(010), with [1-210] along [10-1], in 84.8 Å² and 188 atoms; the film is strained by +0.8% and −3.6% in the plane and +0.8% along its normal", "values": {"valence_offset_eV": 0.94, "conduction_offset_eV": -2.03, "work_of_separation_J_per_m2": 0.74, "shortest_distance_across_A": 2.22, "interface_dipole_eV": 2.35, "alignment": "straddling (type I), with the lower conduction edge in BaMg₂Sb₂ and the higher valence edge in BaMg₂Sb₂"}, "standard_errors": {}, "definitions": {"valence_offset_eV": "The film's valence edge less the substrate's.", "conduction_offset_eV": "The film's conduction edge less the substrate's.", "work_of_separation_J_per_m2": "The energy to part the interface into two relaxed slabs, with the film still strained.", "shortest_distance_across_A": "The shortest distance between an atom of the substrate and one of the film.", "interface_dipole_eV": "How far joining raises the film's levels against the substrate's, from where a common vacuum level puts them."}, "search": ["the learned potential PET-MAD, with D3's dispersion, relaxed 32 placings, and has a work of separation of 0.71 J/m² for this one", "BaSiN₂ ends, before relaxing and in one cell of its face, in Ba₂, N₄ at 0.7 Å, Si₂ at 1.3 Å, Si₂ at 2.4 Å", "BaMg₂Sb₂ ends, before relaxing and in one cell of its face, in Mg, BaSb at 1.0 Å, Sb at 1.3 Å, Mg at 2.1 Å"], "other_endings": [], "bonding": "shortest distance across 2.22 Å (Mg–N, the film's atom first); contacts within 1.17 times their covalent radii and 0.7 Å of both atoms' shortest: Mg–N 2.4 per nm² at 2.22 Å, Sb–Ba 5.9 per nm² at 3.26–3.92 Å, Ba–Ba 1.2 per nm² at 3.93 Å", "structure": {"cell_A": [[5.599, 7.574, 0.0], [-5.599, 7.574, 0.0], [0.0, 0.0, 56.0]], "symbols": "Ba Ba N N N N Si Si Si Si N N N N Ba Ba Ba Ba N N N N Si Si Si Si N N N N Ba Ba Ba Ba N N N N Si Si Si Si N N N N Ba Ba Ba Ba N N N N Si Si Si Si N N N N Ba Ba Ba Ba N N N N Si Si Si Si N N N N Ba Ba Ba Ba N N N N Si Si Si Si N N N N Ba Ba Ba Ba N N N N Si Si Si Si N N N N Ba Ba Ba Ba N N N N Si Si Si Si N N N N Ba Ba Mg Sb Ba Sb Mg Mg Sb Ba Sb Mg Mg Sb Ba Sb Mg Mg Sb Ba Sb Mg Mg Sb Ba Sb Mg Mg Sb Ba Sb Mg Mg Sb Ba Sb Mg Mg Sb Ba Sb Mg Mg Sb Ba Sb Mg Mg Sb Ba Sb Mg Mg Sb Ba Sb Mg Mg Sb Ba Sb Mg", "substrate_atoms": 128, "positions_from_the_learned_potential_A": [[-2.79, 7.94, 6.55], [0.0, 3.43, 6.54], [-2.8, 10.71, 7.26], [-0.0, 0.67, 7.26], [1.4, 5.69, 7.34], [4.2, 5.69, 7.34], [2.8, 4.82, 7.82], [0.0, 6.56, 7.82], [-2.8, 10.29, 8.98], [0.0, 8.66, 8.98], [-1.4, 9.47, 9.55], [1.4, 1.9, 9.55], [2.8, 4.39, 9.55], [0.0, 6.99, 9.55], [2.8, 7.06, 10.27], [0.0, 11.89, 10.28], [0.0, 0.49, 12.22], [-2.8, 10.87, 12.22], [-0.0, 3.18, 12.94], [-2.8, 8.19, 12.94], [4.2, 5.68, 12.99], [1.4, 5.68, 12.99], [0.0, 4.85, 13.53], [2.8, 6.51, 13.53], [-0.0, 10.3, 14.65], [-2.8, 8.64, 14.65], [1.4, 1.89, 15.2], [-1.4, 9.47, 15.2], [0.0, 4.4, 15.25], [2.8, 6.96, 15.25], [-0.0, 14.66, 15.96], [2.8, 4.28, 15.96], [-2.8, 8.07, 17.91], [0.0, 3.3, 17.91], [-2.8, 10.75, 18.62], [-0.0, 0.61, 18.62], [1.4, 5.68, 18.67], [4.2, 5.68, 18.67], [2.8, 4.85, 19.22], [0.0, 6.51, 19.22], [-2.8, 10.3, 20.34], [-0.0, 8.64, 20.34], [-1.4, 9.47, 20.88], [1.4, 1.89, 20.88], [2.8, 4.4, 20.93], [0.0, 6.96, 20.93], [2.8, 7.08, 21.65], [-0.0, 11.85, 21.65], [-0.01, 0.52, 23.6], [-2.81, 10.85, 23.62], [-0.02, 3.22, 24.31], [-2.76, 8.17, 24.29], [4.18, 5.7, 24.37], [1.38, 5.69, 24.51], [-0.01, 4.84, 24.95], [2.81, 6.51, 24.98], [-0.02, 10.34, 26.0], [-2.8, 8.63, 26.02], [1.42, 1.93, 26.43], [-1.4, 9.49, 26.52], [-0.02, 4.35, 26.72], [2.83, 7.0, 26.75], [0.15, 14.88, 27.39], [2.94, 4.2, 27.38], [2.8, 7.94, 6.55], [0.0, 11.01, 6.54], [2.8, 10.71, 7.26], [-0.0, 8.24, 7.26], [-4.2, 5.69, 7.34], [-1.4, 5.69, 7.34], [-2.8, 4.82, 7.82], [0.0, 14.13, 7.82], [2.8, 10.29, 8.98], [0.0, 1.09, 8.98], [-1.4, 1.9, 9.55], [1.4, 9.48, 9.55], [-2.8, 4.39, 9.55], [0.0, 14.56, 9.55], [-2.8, 7.06, 10.27], [0.0, 4.32, 10.28], [0.0, 8.07, 12.22], [2.8, 10.87, 12.22], [-0.0, 10.75, 12.94], [2.8, 8.19, 12.94], [-1.4, 5.68, 12.99], [-4.2, 5.68, 12.99], [0.0, 12.42, 13.53], [-2.8, 6.51, 13.53], [-0.0, 2.72, 14.65], [2.8, 8.64, 14.65], [1.4, 9.47, 15.2], [-1.4, 1.89, 15.2], [-0.0, 11.97, 15.25], [-2.8, 6.96, 15.25], [-0.0, 7.08, 15.96], [-2.8, 4.28, 15.96], [2.8, 8.07, 17.91], [0.0, 10.87, 17.91], [2.8, 10.75, 18.62], [0.0, 8.19, 18.62], [-4.2, 5.68, 18.67], [-1.4, 5.68, 18.67], [-2.8, 4.85, 19.22], [0.0, 14.09, 19.22], [2.8, 10.3, 20.34], [-0.0, 1.06, 20.34], [-1.4, 1.89, 20.88], [1.4, 9.47, 20.88], [-2.8, 4.4, 20.93], [0.0, 14.54, 20.93], [-2.8, 7.08, 21.65], [-0.0, 4.28, 21.65], [0.0, 8.11, 23.56], [2.8, 10.83, 23.56], [-0.01, 10.78, 24.27], [2.77, 8.15, 24.35], [-1.41, 5.67, 24.43], [1.39, 13.26, 24.29], [-0.01, 12.45, 24.88], [-2.83, 6.52, 24.88], [0.0, 2.72, 26.01], [2.8, 8.64, 26.04], [1.37, 9.47, 26.49], [-1.39, 1.88, 26.48], [-0.01, 12.0, 26.57], [-2.86, 6.96, 26.59], [-0.1, 7.14, 26.97], [-2.92, 4.19, 27.06], [2.08, 4.95, 49.46], [-1.01, 13.55, 49.06], [-0.42, 10.04, 48.82], [0.11, 6.59, 48.54], [2.58, 7.64, 47.62], [-0.68, 13.25, 46.18], [-0.96, 10.48, 45.35], [-0.37, 7.0, 45.07], [3.01, 7.3, 44.81], [2.71, 4.54, 43.97], [-0.62, 10.2, 42.46], [-0.91, 7.43, 41.61], [2.46, 7.73, 41.35], [3.04, 4.24, 41.1], [-0.05, 12.84, 40.25], [-0.58, 7.14, 38.74], [1.92, 8.16, 37.89], [2.5, 4.67, 37.63], [0.28, 12.54, 37.38], [-0.02, 9.78, 36.53], [2.25, 7.87, 35.02], [1.95, 5.1, 34.17], [-0.28, 12.99, 33.89], [0.32, 9.53, 33.64], [0.05, 6.78, 32.9], [2.29, 4.73, 31.35], [-0.87, 13.44, 30.4], [-0.2, 9.97, 29.96], [0.41, 6.45, 30.11], [2.77, 7.5, 28.87], [-0.72, 1.16, 49.46], [-3.81, 9.77, 49.06], [-3.22, 6.26, 48.82], [2.91, 10.38, 48.54], [-0.22, 3.85, 47.62], [-3.47, 9.46, 46.18], [-3.76, 6.69, 45.35], [2.43, 10.79, 45.07], [0.21, 3.51, 44.81], [-0.09, 0.75, 43.97], [-3.42, 6.41, 42.46], [1.89, 11.22, 41.61], [-0.34, 3.94, 41.35], [0.24, 0.45, 41.1], [-2.85, 9.05, 40.25], [2.22, 10.93, 38.74], [-0.88, 4.37, 37.89], [-0.3, 0.88, 37.63], [-2.52, 8.76, 37.38], [-2.82, 6.0, 36.53], [-0.55, 4.08, 35.02], [-0.85, 1.32, 34.17], [-3.07, 9.23, 33.87], [-2.48, 5.73, 33.71], [2.83, 10.54, 32.83], [-0.51, 1.04, 31.3], [-3.66, 9.67, 30.28], [-2.98, 6.23, 30.42], [3.2, 10.26, 30.02], [-0.04, 3.8, 28.83]], "relaxed_positions_A": [[-2.79, 7.94, 6.55], [0.0, 3.43, 6.54], [-2.8, 10.71, 7.26], [-0.0, 0.67, 7.26], [1.4, 5.69, 7.34], [4.2, 5.69, 7.34], [2.8, 4.82, 7.82], [0.0, 6.56, 7.82], [-2.8, 10.29, 8.98], [0.0, 8.66, 8.98], [-1.4, 9.47, 9.55], [1.4, 1.9, 9.55], [2.8, 4.39, 9.55], [0.0, 6.99, 9.55], [2.8, 7.06, 10.27], [0.0, 11.89, 10.28], [0.0, 0.49, 12.22], [-2.8, 10.87, 12.22], [0.0, 3.18, 12.94], [-2.8, 8.19, 12.94], [4.2, 5.68, 12.99], [1.4, 5.68, 12.99], [0.0, 4.85, 13.53], [2.8, 6.51, 13.53], [0.0, 10.3, 14.65], [-2.8, 8.64, 14.65], [1.4, 1.89, 15.2], [-1.4, 9.47, 15.2], [0.0, 4.4, 15.25], [2.8, 6.96, 15.25], [0.0, 14.66, 15.96], [2.8, 4.28, 15.96], [-2.8, 8.07, 17.91], [0.0, 3.3, 17.91], [-2.8, 10.75, 18.62], [0.0, 0.61, 18.62], [1.4, 5.68, 18.67], [4.2, 5.68, 18.67], [2.8, 4.85, 19.22], [0.0, 6.51, 19.22], [-2.8, 10.3, 20.34], [0.0, 8.64, 20.34], [-1.4, 9.47, 20.88], [1.4, 1.89, 20.88], [2.8, 4.4, 20.93], [0.0, 6.96, 20.93], [2.8, 7.08, 21.65], [0.0, 11.85, 21.65], [-0.01, 0.51, 23.61], [-2.81, 10.87, 23.63], [-0.02, 3.22, 24.29], [-2.76, 8.17, 24.26], [4.19, 5.7, 24.36], [1.39, 5.69, 24.5], [-0.01, 4.84, 24.95], [2.81, 6.51, 24.97], [-0.01, 10.34, 25.98], [-2.8, 8.63, 26.0], [1.42, 1.92, 26.4], [-1.41, 9.5, 26.47], [-0.01, 4.34, 26.7], [2.83, 7.01, 26.73], [0.13, 14.84, 27.34], [2.93, 4.17, 27.38], [2.8, 7.94, 6.55], [0.0, 11.01, 6.54], [2.8, 10.71, 7.26], [-0.0, 8.24, 7.26], [-4.2, 5.69, 7.34], [-1.4, 5.69, 7.34], [-2.8, 4.82, 7.82], [0.0, 14.13, 7.82], [2.8, 10.29, 8.98], [0.0, 1.09, 8.98], [-1.4, 1.9, 9.55], [1.4, 9.48, 9.55], [-2.8, 4.39, 9.55], [0.0, 14.56, 9.55], [-2.8, 7.06, 10.27], [0.0, 4.32, 10.28], [0.0, 8.07, 12.22], [2.8, 10.87, 12.22], [0.0, 10.75, 12.94], [2.8, 8.19, 12.94], [-1.4, 5.68, 12.99], [-4.2, 5.68, 12.99], [0.0, 12.42, 13.53], [-2.8, 6.51, 13.53], [0.0, 2.72, 14.65], [2.8, 8.64, 14.65], [1.4, 9.47, 15.2], [-1.4, 1.89, 15.2], [0.0, 11.97, 15.25], [-2.8, 6.96, 15.25], [0.0, 7.08, 15.96], [-2.8, 4.28, 15.96], [2.8, 8.07, 17.91], [0.0, 10.87, 17.91], [2.8, 10.75, 18.62], [0.0, 8.19, 18.62], [-4.2, 5.68, 18.67], [-1.4, 5.68, 18.67], [-2.8, 4.85, 19.22], [0.0, 14.09, 19.22], [2.8, 10.3, 20.34], [0.0, 1.06, 20.34], [-1.4, 1.89, 20.88], [1.4, 9.47, 20.88], [-2.8, 4.4, 20.93], [0.0, 14.54, 20.93], [-2.8, 7.08, 21.65], [0.0, 4.28, 21.65], [0.01, 8.09, 23.56], [2.8, 10.85, 23.57], [-0.01, 10.78, 24.25], [2.78, 8.14, 24.33], [-1.4, 5.67, 24.41], [1.4, 13.26, 24.28], [-0.0, 12.45, 24.86], [-2.82, 6.51, 24.87], [0.0, 2.72, 25.99], [2.8, 8.64, 26.02], [1.37, 9.47, 26.45], [-1.39, 1.89, 26.45], [0.0, 12.0, 26.56], [-2.85, 6.96, 26.58], [-0.11, 7.15, 26.99], [-2.92, 4.18, 27.11], [2.08, 4.96, 49.5], [-1.01, 13.57, 49.1], [-0.42, 10.05, 48.86], [0.11, 6.6, 48.58], [2.58, 7.65, 47.67], [-0.67, 13.26, 46.23], [-0.96, 10.49, 45.39], [-0.37, 7.01, 45.11], [3.01, 7.31, 44.86], [2.71, 4.55, 44.01], [-0.62, 10.21, 42.5], [-0.91, 7.44, 41.65], [2.47, 7.74, 41.39], [3.04, 4.25, 41.14], [-0.05, 12.85, 40.29], [-0.58, 7.15, 38.78], [1.92, 8.17, 37.93], [2.5, 4.68, 37.68], [0.28, 12.55, 37.42], [-0.02, 9.79, 36.58], [2.25, 7.88, 35.07], [1.96, 5.11, 34.22], [-0.28, 13.0, 33.94], [0.31, 9.54, 33.67], [0.05, 6.79, 32.93], [2.3, 4.74, 31.38], [-0.85, 13.44, 30.4], [-0.19, 9.96, 30.06], [0.41, 6.44, 30.13], [2.77, 7.51, 28.89], [-0.72, 1.17, 49.5], [-3.81, 9.78, 49.1], [-3.22, 6.27, 48.86], [2.91, 10.39, 48.58], [-0.22, 3.86, 47.67], [-3.47, 9.47, 46.23], [-3.76, 6.7, 45.39], [2.43, 10.8, 45.11], [0.21, 3.52, 44.86], [-0.09, 0.76, 44.01], [-3.42, 6.42, 42.5], [1.89, 11.23, 41.65], [-0.33, 3.95, 41.39], [0.24, 0.46, 41.14], [-2.85, 9.06, 40.29], [2.22, 10.94, 38.78], [-0.88, 4.38, 37.93], [-0.3, 0.89, 37.68], [-2.52, 8.77, 37.42], [-2.82, 6.01, 36.58], [-0.55, 4.09, 35.07], [-0.84, 1.33, 34.22], [-3.07, 9.24, 33.92], [-2.48, 5.74, 33.74], [2.83, 10.55, 32.87], [-0.5, 1.03, 31.34], [-3.65, 9.67, 30.31], [-2.98, 6.23, 30.47], [3.19, 10.26, 30.07], [-0.04, 3.8, 28.85]], "largest_force_eV_per_A": 0.075}, "notes_on_the_results": {"warnings": ["Alone, the slab of BaSiN₂ has states deep in its gap, as a face that isn't fully reconstructed does. Its bare levels, the dipole and the work may therefore be far from a real surface's, and so may the line-up where the crystals hardly bond."]}, "run_times": ["structure search with the learned potential PET-MAD and D3 (188 atoms): 416 s on 16 vCPUs (AMD EPYC).", "r²SCAN+rVV10 potentials and edges of a bulk crystal in our DFT code, 2 runs (5 to 16 atoms): 5 to 6 s each on 16 vCPUs (AMD EPYC).", "HSE06 band edges of a bulk crystal in our DFT code, 2 runs (5 to 16 atoms): 8 to 11 s each on 16 vCPUs (AMD EPYC, Intel Xeon).", "r²SCAN+rVV10 relaxation of a slab in our DFT code (188 atoms): 1,861 s on 16 vCPUs (AMD EPYC).", "r²SCAN+rVV10 single point of a slab in our DFT code, 3 runs (60 to 188 atoms): 87 to 1,419 s each on 16 vCPUs (AMD EPYC).", "r²SCAN+rVV10 relaxation of a slab in our DFT code, 2 runs (60 to 128 atoms): 66 to 103 s each on 16 vCPUs (AMD EPYC)."]}